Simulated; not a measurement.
{"material": "Pbcn ZnTa₂O₆(010) on P3₂21 SiO₂(01-11)", "family": "junctions of semiconductors and insulators", "design": {"substrate": "SiO2", "film": "ZnTa2O6", "fit": 1}, "method": "Our DFT code. r²SCAN+rVV10 with PAW at 480 eV and a dipole correction, on two stoichiometric slabs that meet at one interface, in vacuum. A metal's slab is about 12 Å thick, and another's about 18 to 22 Å, or less in the densest crystals. The learned potential PET-MAD, with D3, thins the strained film, relaxes each slab's far face, and searches the placings of a few stored endings. It moves a magnetic metal, and some other magnets, only as a whole, and those thin as a usual metal does. For up to three pairs of endings, DFT then relaxes up to 6 Å on each side of the interface, with the rest of the film rigid, and the same atoms of each slab alone. The values are those of the pair with the highest work of separation less the cost of its two cuts, which is the potential's less what the bare slabs gain in DFT. Band edges are the unstrained bulk crystals' in HSE06, plus spin–orbit shifts from r²SCAN in VASP where an element is as heavy as Cu (in a magnet, only with Se, Br, Te or I). They are lined up by the atoms' potentials in each slab's middle, and followed to the interface along any field there. Where a metal's carriers enter r²SCAN's own bands, they are read just behind the relaxed atoms. The crystals were relaxed once beforehand in VASP's r²SCAN+rVV10, and PET-MAD ranked their faces.", "check_against_measurements": {"summary": "The valence offsets were compared with published measurements on 103 pairs, whatever face was measured, and the conduction offsets on 40, many of them derived from measured gaps. They were 0.91 and 0.93 eV off (root mean square). Half of the valence offsets were within 0.38 eV, but 19 missed by over 1 eV, and the worst by 3.9 eV. Sorted afterwards, those with a face that is said to be made neutral by a partly filled plane, or with a warning of a field, did no better than predicting no change, and those with a gap of over 6 eV were about 1.2 eV off. The work and the dipole are unchecked. About a fifth of the library was added after this comparison: most of its magnets, ordered alloys and semimetals, every crystal of over 24 atoms, and those with Pr, Nd or a noble gas.", "properties": {"valence offset": {"bar": "missed, with a mean error in a change of 0.92 eV, against a bar of 0.35 and 1.76 for predicting no change", "least_change_taken_as_resolved": "0.95 eV"}, "conduction offset": {"bar": "missed, with a mean error in a change of 0.70 eV, against a bar of 0.35 and 1.42 for predicting no change", "least_change_taken_as_resolved": "0.95 eV"}}}, "no_result": "The band edges of bulk ZnTa₂O₆ couldn't be calculated, so no DFT was run on the interface. The electrons did not reach self-consistency.", "run_times": ["structure search with the learned potential PET-MAD and D3 (270 atoms): 790 s on 16 vCPUs (Intel Xeon).", "r²SCAN+rVV10 potentials and edges of a bulk crystal in our DFT code, 2 runs (9 to 36 atoms): 8 to 16 s each on 16 vCPUs (AMD EPYC, Intel Xeon).", "HSE06 band edges of a bulk crystal in our DFT code (9 atoms): 16 s on 16 vCPUs (AMD EPYC).", "HSE06 band edges of a bulk crystal in our DFT code (36 atoms): 21 s on 60 vCPUs (AMD EPYC).", "a step, with no result: 999 s on 16 vCPUs (AMD EPYC)."]}